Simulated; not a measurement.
{"formula": "La3InSi", "space_group": "Fmm2", "property": "relaxed structure and formation energy", "method": {"name": "r²SCAN", "program": "dft", "known_error": "On alloys and other crystals with few anions or none in our tests, it missed measured formation enthalpies by 0.05 eV per atom and volumes by 1.5% on average. Its competing phases and elements may have used any of our builds. Put on one zero, their energies agreed within 0.13 meV per atom in nine of ten, but about one magnetic run in fifty ended in another state."}, "notes": ["A learned potential took the relaxation's first steps, and DFT finished it. No distortion of lower symmetry was looked for, except any that an order of spins or orbitals brings, so the crystal may be unstable against one.", "The hull is built from a list of measured and predicted phases of these elements, in the same method. Most of those were relaxed by a learned potential and then loosely by DFT, which in a few left the potential's cell as it was.", "The states at the Fermi level are averaged over about 0.1 eV.", "A label such as La1 counts that element's sites, in the structure's order.", "The formation energy is relative to double hcp La, tetragonal In and diamond Si.", "Our list of phases has no other structure of this formula, so none was compared.", "r²SCAN can give a metal moments that are too large, or that the real one lacks, and can choose the wrong order."], "structure": {"cell": {"a": 17.436, "b": 17.456, "c": 16.239}, "sites": [["La", "4a", 0, 0, 0], ["La", "4a", 0, 0, 0.2092], ["La", "4a", 0, 0, 0.4921], ["La", "4a", 0, 0, 0.7047], ["La", "8c", 0, 0.164, 0.8514], ["La", "8d", 0.1657, 0, 0.3489], ["La", "16e", 0.115, 0.1846, 0.2083], ["La", "16e", 0.1167, 0.1867, 0.4815], ["La", "16e", 0.18, 0.1191, 0.9844], ["La", "16e", 0.1852, 0.1177, 0.7142], ["In", "8b", 0.25, 0.25, 0.3473], ["In", "8c", 0, 0.1755, 0.6432], ["In", "8d", 0.1742, 0, 0.1449], ["In", "8d", 0.1771, 0, 0.5506], ["Si", "8b", 0.25, 0.25, 0.0977], ["Si", "8c", 0, 0.1196, 0.3478], ["Si", "8c", 0, 0.1805, 0.0463], ["Si", "8d", 0.1173, 0, 0.8502]], "relaxed_in": "r²SCAN", "before_relaxation": {"source": "a guess, made by putting other elements into another crystal's structure, and relaxing or resizing it with learned potentials", "space_group": "Fmm2", "cell": {"a": 17.222, "b": 17.332, "c": 16.193}, "sites": [["La", "4a", 0, 0, 0], ["La", "4a", 0, 0, 0.217], ["La", "4a", 0, 0, 0.4842], ["La", "4a", 0, 0, 0.7015], ["La", "8c", 0, 0.1702, 0.849], ["La", "8d", 0.1766, 0, 0.345], ["La", "16e", 0.1149, 0.1822, 0.2031], ["La", "16e", 0.119, 0.1857, 0.4798], ["La", "16e", 0.177, 0.121, 0.9807], ["La", "16e", 0.1833, 0.1186, 0.7093], ["In", "8b", 0.25, 0.25, 0.3421], ["In", "8c", 0, 0.176, 0.6395], ["In", "8d", 0.1732, 0, 0.1403], ["In", "8d", 0.1776, 0, 0.5464], ["Si", "8b", 0.25, 0.25, 0.0954], ["Si", "8c", 0, 0.1256, 0.3463], ["Si", "8c", 0, 0.1818, 0.0404], ["Si", "8d", 0.1202, 0, 0.8472]]}}, "values": {"formation_energy_eV_per_atom": -0.649, "energy_above_hull_meV_per_atom": 0, "cohesive_energy_eV_per_atom": 4.42, "band_gap_eV": 0.0, "states_at_fermi_level_per_eV_per_atom": 0.59, "unenhanced_sommerfeld_coefficient_mJ_per_K2_per_mol_of_atoms": 1.39, "density_g_per_cm3": 6.02, "volume_Å3_per_atom": 30.89, "magnetic_order": "ferromagnetic", "kind_of_order_is_decided_in_this_method": true, "net_moment_μB_per_formula_unit": 0.78, "dimensions_of_bonding": 3, "is_polar": true, "nearest_neighbours_Å": {"In–Si": 2.96, "In–In": 3.01, "La–Si": 3.07, "La–In": 3.21}, "neighbours": {"La1": "4 Si (2 at 3.18 and 2 at 3.24 Å), 7 La (1 at 3.40, 2 at 3.75 and 4 at 3.77 Å) and 2 In at 3.84 Å", "La2": "2 Si at 3.07 Å, 2 In at 3.21 Å and 7 La (1 at 3.40, 2 at 3.67 and 4 at 3.80 Å)", "La3 and La4": "2 Si at 3.12 to 3.14 Å, 4 In (2 at 3.22 to 3.23 and 2 at 3.93 to 3.98 Å) and 7 La at 3.45 to 3.85 Å", "La5": "4 Si (1 at 3.18, 2 at 3.52 and 1 at 3.78 Å), 1 In at 3.39 Å and 10 La at 3.72 to 4.05 Å", "La6": "2 In at 3.28 and 3.32 Å, 3 Si (2 at 3.56 and 1 at 3.78 Å) and 10 La at 3.67 to 4.05 Å", "La7 and La8": "3 Si at 3.17 to 3.31 Å, 3 In at 3.33 to 3.60 Å and 7 La at 3.57 to 4.14 Å", "La9": "3 Si (1 at 3.18, 1 at 3.20 and 1 at 3.47 Å), 3 In (1 at 3.34 and 2 at 3.42 Å) and 7 La at 3.57 to 4.16 Å", "La10": "2 Si at 3.19 and 3.24 Å, 4 In (2 at 3.36, 1 at 3.39 and 1 at 3.57 Å) and 7 La at 3.66 to 4.14 Å", "In1": "8 La at 3.36 to 3.45 Å [cube]", "In2": "1 Si at 2.96 Å and 9 La at 3.22 to 3.93 Å", "In3 and In4": "1 In at 3.01 Å and 9 La at 3.21 to 3.98 Å", "Si1": "8 La (2 at 3.17, 2 at 3.18 and 4 at 3.19 Å) [square antiprism]", "Si2 and Si4": "9 La at 3.07 to 3.78 Å", "Si3": "1 In at 2.96 Å and 8 La at 3.18 to 3.47 Å [1 more La at 4.12 Å]"}, "lowest_mixture_of_other_formulas": [{"formula": "La5In3", "space_group": "I4/mcm", "share_of_atoms": 0.533, "formation_energy_eV_per_atom": -0.547, "structure_is_by_analogy": true}, {"formula": "La4Si3", "space_group": "I-43d", "share_of_atoms": 0.467, "formation_energy_eV_per_atom": -0.762, "structure_is_by_analogy": true}], "energy_above_that_mixture_meV_per_atom": -1}, "notes_on_the_results": {"notes": ["The relaxed crystal is itself among the listed phases, one built by analogy with a form of La₃InGe."]}, "run_times": {"relaxation_and_ground_state": ["The learned potential PET-MAD, first guess at the structure, which DFT may not use (40 atoms): 9 s on 4 vCPUs (Intel Xeon).", "r²SCAN single point, 50 runs: from 37 s (40 atoms, 2×2×2 k-mesh, spin-polarised) to 11 min (80 atoms, 16 k-points, spin-polarised, light settings) on 16 vCPUs (Intel Xeon), summing to 3.0 h.", "r²SCAN relaxation (40 atoms, 45 k-points, spin-polarised, 7 steps): 10 min on 16 vCPUs (Intel Xeon).", "r²SCAN single point with band energies (40 atoms, 72 k-points, bands at 52 k-points, spin-polarised): 8.5 min on 16 vCPUs (Intel Xeon).", "Together these used 52 vCPU-hours."]}}